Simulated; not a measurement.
{"material": "F-43m ZnTe(111)B on P-3m1 CaCd₂As₂(0001)", "family": "junctions of semiconductors and insulators", "design": {"substrate": "CaCd2As2", "film": "ZnTe", "fit": 1}, "method": "One abrupt interface between two stoichiometric slabs in vacuum, at 0 K, with the film strained to the substrate. Indices are on the axes of each space group's standard setting. Each crystal was relaxed beforehand in r²SCAN+rVV10 in VASP. The learned potential PET-MAD ranked its faces and endings, and with D3 chose the arrangement, and but for magnetic metals and some other magnets set the film's thinning and inner displacements and each slab's far face, which DFT holds as they are. r²SCAN+rVV10 in our DFT code (PAW, 480 eV, dipole correction) relaxed up to 6 Å on each side of the interface, and the same atoms of each slab alone, for up to three pairs of endings. The values are those of the pair with the highest work of separation less the cost of its two cuts, which is the potential's less what the bare slabs gain in DFT. Band edges are those of the unstrained bulk crystals in HSE06, plus any spin–orbit shift from r²SCAN in VASP, lined up by the atoms' potentials in each slab's middle, and followed to the interface along any field there.", "check_against_measurements": {"summary": "The valence offsets were compared with published measurements on 103 pairs, whatever face was measured, and the conduction offsets on 40, many of them derived from measured gaps. They were 0.91 and 0.93 eV off (root mean square). Half of the valence offsets were within 0.38 eV, but 19 missed by over 1 eV, and the worst by 3.9 eV. Sorted afterwards, those with a face that is said to be made neutral by a partly filled plane, or with a warning of a field, did no better than predicting no change, and those with a gap of over 6 eV were about 1.2 eV off. The work and the dipole are unchecked. About a fifth of the library was added after this comparison: most of its magnets, ordered alloys and semimetals, every crystal of over 24 atoms, and those with Pr, Nd or a noble gas.", "properties": {"valence offset": {"bar": "missed, with a mean error in a change of 0.92 eV, against a bar of 0.35 and 1.76 for predicting no change", "least_change_taken_as_resolved": "0.95 eV"}, "conduction offset": {"bar": "missed, with a mean error in a change of 0.70 eV, against a bar of 0.35 and 1.42 for predicting no change", "least_change_taken_as_resolved": "0.95 eV"}}}, "known_limit": "Our DFT code often warns that a k-mesh, which is shifted off Γ, lacks the crystal's symmetry. For 107 bulk crystals with that warning, the HSE06 gaps were within 0.1 eV of VASP's. Its effect on the slabs is untested.", "warnings": ["Nothing tests how far the two crystals would react in time, or whether this interface could be grown. Other faces, endings or oxygen contents can give very different values."], "caution": "Some of these results are doubtful; see the notes after them.", "substrate": {"formula": "CaCd2As2", "space_group": "P-3m1", "lattice_lengths_A": [4.398, 4.398, 7.155], "face": "(0001)", "cells_in_the_ending": 1, "outer_planes_before_relaxing": "Cd, As at 0.9 Å, Ca at 2.6 Å", "on_the_relaxed_bare_face": "each element's outermost atom lies at a depth of 0.0 Å for Cd, 0.6 Å for As and 2.4 Å for Ca", "hse06_gap_eV": 0.91, "r2scan_rvv10_gap_without_spin_orbit_coupling_eV": 0.77, "spin_orbit_coupling_included": true, "bare_ionisation_energy_eV": 4.22, "bare_electron_affinity_eV": 3.32}, "film": {"formula": "ZnTe", "space_group": "F-43m", "lattice_lengths_A": [6.085, 6.085, 6.085], "face": "(111)B", "cells_in_the_ending": 4, "outer_planes_before_relaxing": "Zn, Te₄ at 2.6 Å", "on_the_relaxed_bare_face": "each element's outermost atom lies at a depth of 0.0 Å for Te and 0.6 Å for Zn", "note": "The lattice lengths are the unstrained crystal's, and the bare levels the strained film's.", "hse06_gap_eV": 2.03, "r2scan_rvv10_gap_without_spin_orbit_coupling_eV": 1.83, "spin_orbit_coupling_included": true, "bare_ionisation_energy_eV": 5.74, "bare_electron_affinity_eV": 3.71}, "fit": "4 cells of ZnTe(111)B on 4 of CaCd₂As₂(0001), with [01-1] along [11-20], in 67.0 Å² and 136 atoms; the film is strained by +2.2% and +2.2% in the plane and −1.1% along its normal", "values": {"valence_offset_eV": -1.03, "conduction_offset_eV": 0.1, "work_of_separation_J_per_m2": 0.89, "shortest_distance_across_A": 2.35, "interface_dipole_eV": 0.49, "alignment": "between types I and II, as the two conduction edges are nearly level"}, "standard_errors": {}, "definitions": {"valence_offset_eV": "The film's valence edge less the substrate's.", "conduction_offset_eV": "The film's conduction edge less the substrate's.", "work_of_separation_J_per_m2": "The energy to part the interface into two relaxed slabs, with the film still strained.", "shortest_distance_across_A": "The shortest distance between an atom of the substrate and one of the film.", "interface_dipole_eV": "How far joining raises the film's levels against the substrate's, from where a common vacuum level puts them."}, "search": ["the learned potential PET-MAD, with D3's dispersion, relaxed 32 placings of 2 pairs of endings, and has a work of separation of 1.00 J/m² for this one", "CaCd₂As₂ ends, before relaxing and in one cell of its face, in Cd, As at 0.9 Å, Ca at 2.6 Å", "ZnTe(111)B is made neutral by a partly filled outer plane, and ends, before relaxing and in 4 cells of its face, in Zn, Te₄ at 2.6 Å"], "other_endings": ["in the same DFT with ZnTe ending in Te₃, Zn₄ at 0.9 Å, which ranks 0.72 J/m² behind: valence offset −1.65 eV, conduction offset −0.52 eV, dipole −0.09 eV and work of separation 0.37 J/m², with a bare ionisation energy of 5.78 eV for ZnTe and Te–Cd nearest across (its joined cell's furthest atom, of Zn, moved 0.60 Å; less sure, for a field in a slab, charge in r²SCAN's own bands and states deep in a bare slab's gap)"], "bonding": "shortest distance across 2.35 Å (Zn–As, the film's atom first); contacts within 1.17 times their covalent radii and 0.7 Å of both atoms' shortest: Zn–As 1.5 per nm² at 2.35 Å, Te–Cd 6.0 per nm² at 2.90–3.05 Å", "structure": {"cell_A": [[8.795, 0.0, 0.0], [-4.398, 7.617, 0.0], [0.0, 0.0, 64.0]], "symbols": "Cd As Ca As Cd Cd As Ca As Cd Cd As Ca As Cd Cd As Ca As Cd Cd As Ca As Cd Cd As Ca As Cd Cd As Ca As Cd Cd As Ca As Cd Cd As Ca As Cd Cd As Ca As Cd Cd As Ca As Cd Cd As Ca As Cd Cd As Ca As Cd Cd As Ca As Cd Cd As Ca As Cd Cd As Ca As Cd Zn Zn Zn Te Te Te Te Zn Zn Zn Zn Te Te Te Te Zn Zn Zn Zn Te Te Te Te Zn Zn Zn Zn Te Te Te Te Zn Zn Zn Zn Te Te Te Te Zn Zn Zn Zn Te Te Te Te Zn Zn Zn Zn Te Te Te Te Zn", "substrate_atoms": 80, "positions_from_the_learned_potential_A": [[2.2, 1.27, 6.89], [-0.0, 2.54, 7.46], [0.0, 0.0, 9.27], [2.2, 1.27, 10.95], [0.0, 2.54, 11.86], [2.2, 1.27, 13.77], [0.0, 2.54, 14.7], [0.0, 0.0, 16.39], [2.2, 1.27, 18.08], [0.0, 2.54, 19.02], [2.2, 1.27, 20.92], [0.0, 2.54, 21.86], [0.0, 0.0, 23.55], [2.2, 1.27, 25.23], [0.0, 2.54, 26.17], [2.2, 1.27, 28.08], [-0.0, 2.55, 28.98], [0.0, 0.0, 30.68], [2.23, 1.29, 32.34], [0.0, 2.38, 33.18], [-0.0, 5.08, 6.89], [-2.2, 6.35, 7.46], [-2.2, 3.81, 9.27], [-0.0, 5.08, 10.95], [-2.2, 6.35, 11.86], [0.0, 5.08, 13.77], [-2.2, 6.35, 14.7], [-2.2, 3.81, 16.39], [0.0, 5.08, 18.08], [-2.2, 6.35, 19.02], [0.0, 5.08, 20.92], [-2.2, 6.35, 21.86], [-2.2, 3.81, 23.55], [0.0, 5.08, 25.23], [-2.2, 6.35, 26.17], [0.0, 5.08, 28.08], [-2.19, 6.34, 28.98], [6.55, 3.79, 30.69], [0.0, 5.08, 32.42], [-2.33, 6.43, 33.19], [6.59, 1.27, 6.89], [4.39, 2.54, 7.46], [4.4, 0.0, 9.27], [6.6, 1.27, 10.95], [4.4, 2.54, 11.86], [6.6, 1.27, 13.77], [4.4, 2.54, 14.7], [0.0, 7.62, 16.39], [6.6, 1.27, 18.08], [4.4, 2.54, 19.02], [6.6, 1.27, 20.92], [4.4, 2.54, 21.86], [0.0, 7.62, 23.55], [6.6, 1.27, 25.23], [4.4, 2.54, 26.17], [6.6, 1.27, 28.08], [4.39, 2.54, 28.95], [4.4, 0.06, 30.7], [6.57, 1.29, 32.34], [4.4, 2.54, 33.29], [4.4, 5.08, 6.89], [2.19, 6.35, 7.46], [2.2, 3.81, 9.27], [4.4, 5.08, 10.95], [2.2, 6.35, 11.86], [4.4, 5.08, 13.77], [2.2, 6.35, 14.7], [2.2, 3.81, 16.39], [4.4, 5.08, 18.08], [2.2, 6.35, 19.02], [4.4, 5.08, 20.92], [2.2, 6.35, 21.86], [2.2, 3.81, 23.55], [4.4, 5.08, 25.23], [2.2, 6.35, 26.17], [4.4, 5.08, 28.08], [2.19, 6.34, 28.98], [2.25, 3.79, 30.7], [4.4, 5.04, 32.34], [2.33, 6.43, 33.19], [2.19, 3.63, 57.11], [0.15, 0.09, 57.11], [4.23, 0.09, 57.1], [-2.21, 6.15, 57.08], [4.55, 2.64, 57.08], [-0.18, 2.64, 57.08], [2.19, 6.35, 57.03], [4.4, 2.55, 54.43], [-2.21, 6.34, 54.43], [2.19, 6.35, 54.35], [-0.02, 2.55, 54.43], [-0.01, 5.08, 53.55], [6.59, 1.28, 53.55], [2.19, 1.27, 53.57], [4.39, 5.08, 53.55], [6.59, 1.27, 50.92], [-0.01, 5.08, 50.92], [4.39, 5.08, 50.92], [2.19, 1.27, 50.92], [2.19, 3.81, 50.09], [8.79, 0.0, 50.09], [4.39, 0.0, 50.09], [6.59, 3.81, 50.09], [8.79, 0.0, 47.45], [2.19, 3.81, 47.45], [6.59, 3.81, 47.45], [4.39, 0.0, 47.45], [4.39, 2.54, 46.61], [-2.21, 6.35, 46.61], [2.19, 6.35, 46.61], [-0.01, 2.54, 46.61], [-2.21, 6.35, 43.97], [4.39, 2.54, 43.97], [-0.01, 2.54, 43.97], [2.19, 6.35, 43.97], [6.59, 1.27, 43.14], [-0.01, 5.08, 43.14], [4.39, 5.08, 43.14], [2.19, 1.27, 43.14], [-0.01, 5.08, 40.5], [6.59, 1.27, 40.5], [2.19, 1.27, 40.5], [4.39, 5.08, 40.5], [8.79, 0.0, 39.63], [2.19, 3.81, 39.69], [6.59, 3.81, 39.69], [-0.01, 7.62, 39.69], [2.26, 3.77, 37.07], [4.38, 7.61, 37.0], [4.39, 0.07, 37.07], [6.52, 3.77, 37.07], [-2.16, 6.32, 36.15], [4.39, 2.54, 36.15], [-0.01, 2.6, 36.15], [2.14, 6.32, 36.14], [-0.02, 5.06, 34.8]], "relaxed_positions_A": [[2.2, 1.27, 6.89], [-0.0, 2.54, 7.46], [0.0, 0.0, 9.27], [2.2, 1.27, 10.95], [0.0, 2.54, 11.86], [2.2, 1.27, 13.77], [0.0, 2.54, 14.7], [0.0, 0.0, 16.39], [2.2, 1.27, 18.08], [0.0, 2.54, 19.02], [2.2, 1.27, 20.92], [0.0, 2.54, 21.86], [0.0, 0.0, 23.55], [2.2, 1.27, 25.23], [0.0, 2.54, 26.17], [2.2, 1.27, 28.08], [0.0, 2.55, 29.0], [-0.0, -0.0, 30.66], [2.23, 1.29, 32.38], [-0.0, 2.38, 33.19], [-0.0, 5.08, 6.89], [-2.2, 6.35, 7.46], [-2.2, 3.81, 9.27], [-0.0, 5.08, 10.95], [-2.2, 6.35, 11.86], [0.0, 5.08, 13.77], [-2.2, 6.35, 14.7], [-2.2, 3.81, 16.39], [0.0, 5.08, 18.08], [-2.2, 6.35, 19.02], [0.0, 5.08, 20.92], [-2.2, 6.35, 21.86], [-2.2, 3.81, 23.55], [0.0, 5.08, 25.23], [-2.2, 6.35, 26.17], [0.0, 5.08, 28.08], [-2.19, 6.34, 29.01], [6.54, 3.78, 30.69], [-0.01, 5.08, 32.44], [-2.34, 6.43, 33.19], [6.59, 1.27, 6.89], [4.39, 2.54, 7.46], [4.4, 0.0, 9.27], [6.6, 1.27, 10.95], [4.4, 2.54, 11.86], [6.6, 1.27, 13.77], [4.4, 2.54, 14.7], [0.0, 7.62, 16.39], [6.6, 1.27, 18.08], [4.4, 2.54, 19.02], [6.6, 1.27, 20.92], [4.4, 2.54, 21.86], [0.0, 7.62, 23.55], [6.6, 1.27, 25.23], [4.4, 2.54, 26.17], [6.6, 1.27, 28.08], [4.4, 2.54, 28.97], [4.4, 0.06, 30.69], [6.55, 1.29, 32.38], [4.4, 2.54, 33.33], [4.4, 5.08, 6.89], [2.19, 6.35, 7.46], [2.2, 3.81, 9.27], [4.4, 5.08, 10.95], [2.2, 6.35, 11.86], [4.4, 5.08, 13.77], [2.2, 6.35, 14.7], [2.2, 3.81, 16.39], [4.4, 5.08, 18.08], [2.2, 6.35, 19.02], [4.4, 5.08, 20.92], [2.2, 6.35, 21.86], [2.2, 3.81, 23.55], [4.4, 5.08, 25.23], [2.2, 6.35, 26.17], [4.4, 5.08, 28.08], [2.19, 6.34, 29.0], [2.25, 3.78, 30.69], [4.39, 5.04, 32.38], [2.33, 6.43, 33.19], [2.18, 3.64, 57.17], [0.14, 0.1, 57.17], [4.22, 0.1, 57.17], [-2.22, 6.16, 57.15], [4.55, 2.64, 57.15], [-0.18, 2.64, 57.15], [2.18, 6.36, 57.1], [4.39, 2.55, 54.49], [-2.21, 6.35, 54.5], [2.18, 6.36, 54.42], [-0.02, 2.55, 54.49], [-0.02, 5.08, 53.62], [6.58, 1.28, 53.62], [2.18, 1.28, 53.64], [4.39, 5.08, 53.62], [6.58, 1.27, 50.99], [-0.01, 5.08, 50.99], [4.39, 5.08, 50.99], [2.19, 1.27, 50.99], [2.19, 3.81, 50.16], [8.78, 0.01, 50.16], [4.39, 0.01, 50.16], [6.58, 3.81, 50.16], [8.78, 0.01, 47.52], [2.19, 3.81, 47.52], [6.58, 3.81, 47.52], [4.39, 0.01, 47.52], [4.39, 2.54, 46.68], [-2.21, 6.35, 46.68], [2.19, 6.35, 46.68], [-0.01, 2.54, 46.68], [-2.21, 6.35, 44.04], [4.39, 2.54, 44.04], [-0.01, 2.54, 44.04], [2.19, 6.35, 44.04], [6.58, 1.27, 43.21], [-0.01, 5.08, 43.21], [4.39, 5.08, 43.21], [2.19, 1.27, 43.21], [-0.01, 5.08, 40.57], [6.58, 1.27, 40.57], [2.19, 1.27, 40.57], [4.39, 5.08, 40.57], [8.78, 0.01, 39.68], [2.19, 3.81, 39.77], [6.58, 3.81, 39.77], [-0.01, 7.62, 39.77], [2.25, 3.78, 37.14], [4.39, 7.61, 37.02], [4.4, 0.07, 37.14], [6.53, 3.77, 37.15], [-2.15, 6.31, 36.23], [4.39, 2.54, 36.23], [-0.01, 2.6, 36.23], [2.13, 6.32, 36.23], [-0.02, 5.07, 34.79]], "largest_force_eV_per_A": 0.01}, "notes_on_the_results": {"warnings": ["ZnTe's bare levels, and so the dipole, are those of its partly filled plane, and may be far from a real surface's. So may the line-up, where the crystals hardly bond.", "The joined cell has next to no gap in r²SCAN, so the offsets depend on how the states there are filled.", "The joined cell has rearranged, moving an atom of Zn in ZnTe by 2.8 Å, and another search could end elsewhere.", "Alone, the slab of ZnTe has rearranged, moving an atom of Zn by 3.9 Å. Its bare levels are that slab's, and the work is measured against it."]}, "run_times": ["structure search with the learned potential PET-MAD and D3 (136 atoms): 220 s on 16 vCPUs (Intel Xeon).", "r²SCAN+rVV10 potentials and edges of a bulk crystal in our DFT code, 2 runs (2 to 5 atoms): 4 s each on 16 vCPUs (AMD EPYC).", "HSE06 band edges of a bulk crystal in our DFT code, 2 runs (2 to 5 atoms): 9 to 26 s each on 16 vCPUs (AMD EPYC, Intel Xeon).", "r²SCAN+rVV10 relaxation of a slab in our DFT code, 5 runs (56 to 136 atoms): 27 to 896 s each on 16 vCPUs (AMD EPYC, Intel Xeon).", "r²SCAN+rVV10 single point of a slab in our DFT code, 4 runs (56 to 136 atoms): 79 to 899 s each on 16 vCPUs (AMD EPYC, Intel Xeon).", "r²SCAN+rVV10 single point of a slab in our DFT code (136 atoms): 345 s on 60 vCPUs (Intel Xeon)."]}